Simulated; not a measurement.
{"property": "binding of a point defect to a dislocation", "host": "Pt", "host_structure": "fcc", "dislocation": "1/2⟨110⟩ edge dislocation", "burgers_vector": "1/2⟨110⟩, 2.77 Å long", "line": "⟨112⟩", "glide_plane": "{111}", "defect": "interstitial Pt", "series": ["Interstitials at the 1/2⟨110⟩ edge dislocation in Pt, by defect", "Interstitial Pt at the dislocations of Pt, by dislocation", "Interstitial Pt at the 1/2⟨110⟩ edge dislocation in fcc elements, by host"], "definition": "The defect's energy in the perfect crystal less that at its best place found at the core, each over the same cell without it, so that a positive value means attraction. The defect is defined by the atoms added and removed, and may take any shape.", "cell": "A periodic cell of 744 atoms, 9.6 Å long along the line, has two straight dislocations of opposite sign. Each lies 25 Å from the nearest other, and the cell was strained to cancel its mean normal stresses across the line, which leaves shear stresses of up to 0.5 GPa. Like dislocations repeat every 43 Å on a glide plane, which makes a split or spread core narrower than a lone one. One dislocation takes the defect.", "method": "Plane-wave PAW DFT in our DFT code, at 0 K, with no vibrations or spin–orbit coupling. Every run has a cutoff of 330 eV (the middle of its fade, and below the program's default for many elements), with our DFT code's larger frozen core for Pt, and Gaussian smearing of 0.25 eV. PBEsol relaxed the structures, at its own lattice. The values in r²SCAN and RPBE are single points on those, scaled to each one's own volume. Each supercell's energy follows our DFT code's search for lower electronic states, magnetic ones included. The reference is a perfect supercell of 288 atoms with the same length along the line. Forces are under 0.02 eV/Å, with the atoms over 11 Å across the line from the defect held, on a 1×1×2 k-mesh that is shifted by a quarter step. Half-shifted meshes of 2×2×7 and 3×3×7 in the two cells, run from the same moments with no new search, change PBEsol's binding by -0.04 eV, which is added to each method's value. They also decide between places within 0.08 eV.", "search": "At the core the learned potential PET-MAD made 80 relaxations, from unlike hollows and other places and from random leaps. DFT relaxed 4 structures: the lowest of those. The perfect crystal was searched likewise, with 4 in DFT.", "known_errors": "This kind of calculation narrowly missed its check against measurements. r²SCAN gave 9 of 13 bindings within a factor of 1.5 (median error 18%), while H in Al, N in Fe, O in Ta and Ag in Al were 36 to 70% too weak. Differences between like cases had 13 of 16 signs right, but a median error of 53%, where 50% was allowed. That covers only the hosts Al, Fe, Ni, Cu, Ag, Ta and W. In a test with embedded-atom potentials, this cell bound a vacancy 16% more strongly in Al and 26% more strongly in Cu than a cell over twice as wide. In 5 DFT repeats, a line at least half as long again changed the binding by 0.015 eV (3%) on average. In 11 random cases, a search twice as wide and from another seed changed none by over 0.03 eV (3%). On nine bindings in Al, Cu, Mo and W, eight of them in smaller cells, r²SCAN in VASP differed by 0.012 eV (2%) on average, and by at most 0.035 eV (9%). On 27 in Al, Nb and Ta it differed by 0.029 eV (4%) on average, and most for Fe, whose moments differed too: by 0.12 eV (14%) in Ta, and by 0.23 eV in Nb, where our DFT code found no binding. In 58 tests of r²SCAN, PBEsol and RPBE on small cells, these settings gave forces within 0.5% of those at 600 eV with the default cores.", "doubts": ["Some of these results are doubtful; see the notes after them."], "binding_energy_eV": {"PBEsol": 5.1, "r²SCAN": 4.85, "RPBE": 4.4}, "agreement": "All find attraction. They span 0.70 eV, or 15% of their mean size.", "by_place": {"about": "PBEsol's binding at each unlike place that it relaxed, on the relaxations' mesh, plus the finer meshes' change of the best place's binding. So the other rows can be 0.1 eV off.", "columns": ["x from the core's middle (Å)", "y", "the clean site's volume (% over the crystal's)", "nearest atoms", "binding (eV)"], "rows": [[0.0, 1.1, 4.5, "8 Pt at 0.83–2.98 Å from the defect's middle", 5.1], [0.0, 1.1, 4.5, "a central Pt with 9 Pt at 2.48–2.96 Å", 5.07]]}, "structures_in_PBEsol": {"about": "Of the main states. Atoms are given in Å from the middle of the defect, with z along the line, and at the core y normal to {111}. The crystal's nearest neighbours are 2.77 Å apart. An interstitial's clean site is the six nearest atoms of the clean cell.", "clean_core": {"atoms_unlike_the_crystal's_by_common_neighbour_analysis_in_4.80_ang_of_line": {"hcp": 6, "other": 8}}, "at_the_core": {"ang_from_the_core's_middle": 1.1, "side": "away from the extra half-plane (stretched)", "clean_site's_Voronoi_volume_percent_over_the_crystal's": 4.5, "nearest_atoms": "8 Pt at 0.83–2.98 Å from the defect's middle", "host_atoms_that_moved_over_0.3_bonds": 1, "moment_added_to_the_cell_muB": 0.0, "atoms": ["Pt 0.83 -0.01 0.04", "Pt -1.66 0.00 0.00", "Pt -0.42 -2.18 -1.01", "Pt -0.44 2.07 -1.56", "Pt 1.02 2.38 0.90", "Pt 0.90 -2.23 1.45", "Pt 0.96 0.18 2.79", "Pt 1.61 0.16 -2.50", "Pt -1.74 -2.20 1.45", "Pt -1.92 2.38 0.89", "Pt 2.20 -2.17 -1.01", "Pt -1.86 0.20 2.76", "Pt 3.34 0.12 -0.15", "Pt -2.49 0.18 -2.51", "Pt -3.05 -2.14 -1.00", "Pt 2.66 2.38 -1.56", "Pt -0.44 2.38 3.35", "Pt 0.87 -2.18 -3.42"]}, "in_the_perfect_crystal": {"nearest_atoms": "a central Pt with 6 Pt at 2.42 Å", "host_atoms_that_moved_over_0.3_bonds": 1, "moment_added_to_the_cell_muB": 0.0, "atoms": ["Pt 0.00 0.00 0.00", "Pt 0.00 1.42 1.96", "Pt -0.01 -1.42 -1.96", "Pt 1.71 1.41 -0.98", "Pt 1.71 -1.40 0.98", "Pt -1.72 1.40 -0.98", "Pt -1.71 -1.41 0.98", "Pt 0.00 1.10 -3.11", "Pt 0.00 -1.10 3.11", "Pt 2.72 -1.12 -1.56", "Pt 2.72 1.12 1.56", "Pt -2.73 1.12 1.56", "Pt -2.73 -1.12 -1.56", "Pt 0.00 3.35 -0.02", "Pt 0.00 -3.35 0.02"]}}, "notes_on_the_results": {"doubts": ["A self-interstitial's strain reaches much farther than those of the solutes on which the cells were tested. A dislocation with an edge component can absorb it as a step of climb, so the value is for one in each cell's length of line."]}, "run_times": ["PBEsol relaxation of the host alone in the dipole's cell, with a search for lower electronic states, in our DFT code (744 atoms): 290 s on one H100.", "a search of a defect's sites and shapes, with the learned potential PET-MAD, 2 runs (288 to 744 atoms): 758 to 1,159 s each on 16 vCPUs (AMD EPYC 9755).", "PBEsol relaxation of the defect in the dipole's cell, with a search for lower electronic states, in our DFT code, 4 runs (745 atoms): 237 to 244 s each on one H100.", "PBEsol single point of the host alone in the dipole's cell, on a finer mesh, in our DFT code (744 atoms): 273 s on one H100.", "PBEsol single point of the defect in the dipole's cell, on a finer mesh, in our DFT code, 2 runs (745 atoms): 268 to 278 s each on one H100.", "r²SCAN single point of the defect in the dipole's cell, with a search for lower electronic states, in our DFT code (745 atoms): 401 s on one H100.", "r²SCAN single point of the host alone in the dipole's cell, with a search for lower electronic states, in our DFT code (744 atoms): 395 s on one H100.", "RPBE single point of the defect in the dipole's cell, with a search for lower electronic states, in our DFT code (745 atoms): 212 s on one H100.", "RPBE single point of the host alone in the dipole's cell, with a search for lower electronic states, in our DFT code (744 atoms): 213 s on one H100.", "PBEsol relaxation of the host alone in the perfect supercell, with a search for lower electronic states, in our DFT code (288 atoms): 32 s on one H100.", "PBEsol relaxation of the defect in the perfect supercell, with a search for lower electronic states, in our DFT code, 4 runs (289 atoms): 34 to 40 s each on one H100.", "PBEsol single point of the host alone in the perfect supercell, on a finer mesh, in our DFT code (288 atoms): 36 s on one H100.", "PBEsol single point of the defect in the perfect supercell, on a finer mesh, in our DFT code (289 atoms): 33 s on one H100.", "r²SCAN single point of the defect in the perfect supercell, with a search for lower electronic states, in our DFT code (289 atoms): 55 s on one H100.", "r²SCAN single point of the host alone in the perfect supercell, with a search for lower electronic states, in our DFT code (288 atoms): 52 s on one H100.", "RPBE single point of the defect in the perfect supercell, with a search for lower electronic states, in our DFT code (289 atoms): 29 s on one H100.", "RPBE single point of the host alone in the perfect supercell, with a search for lower electronic states, in our DFT code (288 atoms): 32 s on one H100."]}